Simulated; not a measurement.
{"reaction": "Ru(CH2CHCHCH2)(PhEt) + F → Ru(cyclo[C(CH2CH2)CHCHCHCHCH])(CH2CHCHCH2) + HF", "what": "Abstraction in the gas: F takes H from C.", "abbreviations": {"PhEt": "ethylbenzene, C8H10", "CH2CHCHCH2": "butadiene"}, "about": "One reaction of two uncharged molecules in the gas. The first is a precursor for atomic layer or chemical vapour deposition, a fragment of one or the product of its earlier exchanges, and the other a co-reactant, etchant, by-product or radical that it may meet. Such reactions run where doses overlap, and are only analogues of those on a surface. The reaction was listed by rule, so the same pair may react faster in another way, and its molecules may never have been made. Each is taken as a monomer, though some, such as BH3 and many of Al's, dimerise. Formulas show which atoms are joined, and no multiple bonds.", "method": {"program": "PySCF 2.15.1, in Gaussian basis sets with density fitting. Elements beyond Kr have scalar-relativistic core potentials, and lighter ones no relativity.", "search": "The learned potential OrbMol-v2 searched each molecule's shapes, conformers and spins. It sought the path from random guesses with the bonds half made, and by drawing the free molecules together, and followed each saddle down on both sides. Isomers of one complex are taken to interconvert freely.", "structures": "The lowest few forms of each molecule and the lowest path's saddles were relaxed in ωB97X-D3(BJ), in def2-TZVP with def2-SVP on C and H. So were that path's intermediates, and the reactants' complex and the deepest one where the potential binds them by over 34 kJ/mol, in one whole spin. That functional also gave the harmonic vibrations (by finite differences), the dipoles, the Mayer bond orders and the Hirshfeld charges, whose free atoms are spherical, spin-restricted Hartree–Fock ones.", "energies": "Single points on those structures in def2-TZVPD, with no counterpoise correction. ωB97M-V is the main method, and each molecule has the spin that is lowest in it. Open shells are unrestricted, and so is a singlet saddle, pair's complex or molecule with a partly filled d shell, where ωB97X-D3(BJ) finds that lower. Those states were tested for stability only in that functional, from which the others start. The d⁰ molecules of Cr, Ru and Os were tested too, unless a doubt says otherwise, but are taken as open shells only where all four functionals prefer that by 8 kJ/mol or more, since exact exchange favours it. Other singlet molecules are restricted and untested. r²SCAN has no exact exchange, and usually puts barriers too low. Spin–orbit coupling is left out, but for the levels of free O, OH and halogen atoms, which are from separate first-order PBE0 runs in our DFT code.", "thermal_terms": "Ideal gases at 1 bar, of rigid rotors with unscaled harmonic vibrations, each in one conformer. The entropy of modes under about 100 cm⁻¹ is damped by Grimme's formula. All the methods share these terms."}, "known_errors": ["Against measurements on small molecules, ωB97M-V missed three of our five marks. Its reaction enthalpies are off by 7 kJ/mol on average (8%) in 27 cases with no transition metal, which passed, and by 20 (24%) in 14 with one, which missed. Its 16 rates of abstraction are off threefold on average, which passed. Its 12 other rates are off twentyfold, and their changes between like cases by 106%, which missed. The worst are its only two of transition metals: Ti(NMe2)4 with NH3 is ten million times too slow, for no known reason, and Fe(CO)4 with H2, which changes spin, 20,000 times too fast. Its 20 activation energies are off by 7 kJ/mol (42%), which missed. In that order CCSD(T), which lacks that Ti case, is off by 6%, 16%, elevenfold, eightfold and 21%. Four more cases have no calculated rate. Nearly all the rates are of silanes and germanes, and none is of Mo, W, Ru, Rh or Ir, nor of an exchange between centres, a silylation, an addition to an oxo or a transfer of O.", "In 47 random cases with a rate, most of them small, a separate search from other random starts gave one over ten times higher in 1 (2%), by 300,000 times, and over ten times lower in 2.", "DFT refines only the potential's lowest saddle for a stage, unless that fails. "], "molecules": {"Ru(CH2CHCHCH2)(PhEt)": {"spin": "singlet", "reacting_bonds": ["C–H 1.10 Å, order 0.97"], "charges_e": ["Ru +0.32", "C -0.12"], "dipole_D": 2.41, "symmetry_number": 1}, "F": {"spin": "doublet", "dipole_D": 0.0, "symmetry_number": 1}, "Ru(cyclo[C(CH2CH2)CHCHCHCHCH])(CH2CHCHCH2)": {"spin": "doublet", "charges_e": ["Ru +0.32"], "dipole_D": 2.38, "symmetry_number": 1}, "HF": {"spin": "singlet", "reacting_bonds": ["F–H 0.93 Å, order 0.97"], "charges_e": ["F -0.22"], "dipole_D": 1.9, "symmetry_number": 1}}, "reaction_enthalpy_at_298_K_kJ_mol": {"ωB97M-V": -138.5, "PW6B95-D3(BJ)": -140.0, "PBE0-D3(BJ)": -140.8, "r²SCAN-D4": -153.3, "range": "14.8 kJ/mol, 10% of their mean size", "signs": "agree"}, "of_which_zero_point_kJ_mol": -14.7, "reaction_entropy_at_298_K_J_mol_K": 20.1, "ωB97M-V_reaction_free_energy_at_1_bar_kJ_mol": {"100 °C": -146.2, "200 °C": -148.8, "300 °C": -151.6, "400 °C": -154.5}, "paths": [{"whole_spin": "doublet", "tries": 224, "path": "The lowest found, which DFT didn't confirm whole, so it has no rate. A lower one may exist.", "stages": [{"no_saddle_in_DFT": "The potential has one between the reactants' complex and the products' complex. DFT converged no saddle from it.", "electronic_energy_of_the_potentials_saddle_over_the_free_reactants_kJ_mol": {"ωB97M-V": -60.4, "PW6B95-D3(BJ)": -86.3, "PBE0-D3(BJ)": -81.2, "r²SCAN-D4": -118.6, "range": "58.2 kJ/mol, 67% of their mean size", "signs": "agree"}}], "lowest_complexes_found": [{"what": "the reactants' complex", "enthalpy_over_the_free_reactants_at_298_K_kJ_mol": {"ωB97M-V": -242.5, "PW6B95-D3(BJ)": -239.6, "PBE0-D3(BJ)": -233.1, "r²SCAN-D4": -258.1, "range": "25.0 kJ/mol, 10% of their mean size", "signs": "agree"}, "entropy_at_298_K_J_mol_K": -88.9, "parting": ["C–H 1.10 Å, order 0.96"], "forming": ["F–H 2.52 Å, order 0.00"], "other_bonds_between_the_two": ["Ru–F 1.94 Å, order 0.57"], "charge_on_the_first_reactants_atoms_e": 0.37, "spin_on_them": 0.95}]}], "notes_on_the_results": {"doubts": ["At 100 °C and 1 bar a complex's free energy in ωB97M-V is 62 kJ/mol under both the free reactants' and the products'. So once collisions have cooled it the pair can be held there."]}, "run_times": ["search over shapes, conformers and spins, with the learned potential OrbMol-v2, 2 runs (28 to 29 atoms): 184 to 203 s each on 16 vCPUs (AMD EPYC).", "ωB97X-D3(BJ) relaxations and vibrations, and single points in four functionals, in PySCF (29 atoms): 4,377 s on 8 vCPUs (AMD EPYC).", "ωB97X-D3(BJ) relaxations and vibrations, and single points in four functionals, in PySCF, 2 runs (1 to 2 atoms): 7 to 10 s each on 4 vCPUs (AMD EPYC, Intel Xeon).", "ωB97X-D3(BJ) relaxations and vibrations, and single points in four functionals, in PySCF (28 atoms): 6,831 s on 16 vCPUs (AMD EPYC).", "search over shapes, conformers and spins, with the learned potential OrbMol-v2 (2 atoms): 12 s on 4 vCPUs (AMD EPYC).", "search for a reaction's path, with the learned potential OrbMol-v2, 2 runs (30 atoms): 2,953 to 3,150 s each on 16 vCPUs (AMD EPYC).", "ωB97X-D3(BJ) saddle search and vibrations, and single points in four functionals, in PySCF (30 atoms): 33,009 s on 16 vCPUs (AMD EPYC).", "ωB97X-D3(BJ) relaxation of a complex, its vibrations, and single points in four functionals, in PySCF (30 atoms): 7,869 s on 16 vCPUs (AMD EPYC)."]}